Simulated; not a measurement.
{"formula": "FrZnI3", "space_group": "Cmc2_1", "property": "relaxed structure and formation energy", "method": {"name": "r²SCAN+rVV10", "program": "our DFT code", "known_error": "On compounds with a large volume per atom in our tests, it missed measured formation enthalpies by 0.06 eV per atom and volumes by 1.7% on average."}, "notes": ["A learned potential took the relaxation's first steps, and DFT finished it. No distortion of lower symmetry was looked for, except any that an order of spins or orbitals brings, so the crystal may be unstable against one.", "The values with spin–orbit coupling rest on a further run, with no atom moved. All the others leave it out. In our tests on six compounds, our DFT code and VASP differed by 0.01 eV per atom on average in the coupling's effect on the formation energy.", "The hull is built from a list of measured and predicted phases of these elements, in the same method. Most of those were relaxed by a learned potential and then loosely by DFT, which in a few left the potential's cell as it was.", "A label such as I1 counts that element's sites, in the structure's order.", "The formation energy is relative to bcc Fr (a calculated form, as the solid has never been made), hcp Zn and solid I₂.", "Our list of phases has no other structure of this formula, so none was compared.", "Nearly all the compounds of Fr from which the hull is built are copies of like elements' compounds, so a missing competing phase is likelier than usual.", "Francium has no stable isotope, so this crystal is radioactive.", "The gap of a halide in r²SCAN+rVV10 is typically 25 to 35% too narrow, by our tests.", "With spin–orbit coupling a gap in r²SCAN+rVV10 is usually too narrow, so it needn't be nearer the real one than the gap without."], "structure": {"cell": {"a": 8.424, "b": 14.487, "c": 6.944}, "sites": [["Fr", "4a", 0, 0.1232, 0], ["Zn", "4a", 0, 0.4274, 0.1209], ["I", "4a", 0, 0.4, 0.5019], ["I", "8b", 0.2361, 0.1435, 0.5042]], "relaxed_in": "r²SCAN+rVV10", "before_relaxation": {"source": "a guess, made by putting other elements into another crystal's structure, with its cell estimated from like compounds, by learned potentials and a fit to DFT's volumes", "space_group": "Cmc2_1", "cell": {"a": 8.474, "b": 15.86, "c": 6.977}, "sites": [["Fr", "4a", 0, 0.1453, 0], ["Zn", "4a", 0, 0.4263, 0.1163], ["I", "4a", 0, 0.4133, 0.5029], ["I", "8b", 0.2395, 0.1476, 0.5058]]}}, "values": {"formation_energy_eV_per_atom": -1.135, "energy_above_hull_meV_per_atom": 0, "band_gap_eV": 3.49, "gap_is_direct": true, "least_direct_gap_eV": 3.49, "density_g_per_cm3": 5.24, "volume_Å3_per_atom": 42.37, "magnetic_order": "none", "formation_energy_with_spin_orbit_eV_per_atom": -1.121, "band_gap_with_spin_orbit_eV": 3.19, "least_direct_gap_with_spin_orbit_eV": 3.19, "dimensions_of_bonding": 3, "is_polar": true, "nearest_neighbours_Å": {"Zn–I": 2.58, "Fr–I": 3.99}, "neighbours": {"Fr": "10 I at 3.99 to 4.35 Å", "Zn": "4 I (2 at 2.58, 1 at 2.63 and 1 at 2.68 Å) [ZnI₄ tetrahedron, angles 105 to 119°]", "I1": "2 Zn at 2.63 and 2.68 Å (100° apart) and 2 Fr at 4.23 Å", "I2": "1 Zn at 2.58 Å and 4 Fr at 3.99 to 4.35 Å"}, "lowest_mixture_of_other_formulas": [{"formula": "Fr2Zn3I8", "space_group": "Cm", "share_of_atoms": 0.65, "formation_energy_eV_per_atom": -1.027, "structure_is_by_analogy": true}, {"formula": "Fr2ZnI4", "space_group": "P2_1/m", "share_of_atoms": 0.35, "formation_energy_eV_per_atom": -1.328, "structure_is_by_analogy": true}], "energy_above_that_mixture_meV_per_atom": -3}, "notes_on_the_results": {"notes": ["Through its 4 I, Zn shares corners with 2 Zn (Zn–I–Zn 100°). That count leaves out Fr.", "No moments survive from a start with parallel spins.", "The band gap is direct, at Γ."]}, "run_times": {"relaxation_and_ground_state": ["The learned potential PET-MAD, first guess at the structure, which DFT may not use (10 atoms): 12 s on 4 vCPUs (Intel Xeon).", "Our DFT code, r²SCAN+rVV10 single point, 2 runs (10 atoms): 22 s (16 k-points) and 86 s (24 k-points, spin-polarised) on 4 vCPUs (AMD EPYC).", "Our DFT code, r²SCAN+rVV10 relaxation (10 atoms, 24 k-points, 10 steps): 4.7 min on 4 vCPUs (AMD EPYC).", "Our DFT code, r²SCAN+rVV10 relaxation (10 atoms, 90 k-points, 2 steps): 20 s on 16 vCPUs (AMD EPYC).", "Our DFT code, r²SCAN+rVV10 single point with band energies (10 atoms, 24 k-points, bands at 50 k-points): 44 s on 16 vCPUs (Intel Xeon).", "Our DFT code, r²SCAN+rVV10 single point with band energies (10 atoms, 24 k-points, bands at 4 k-points): 55 s on 4 vCPUs (Intel Xeon).", "Our DFT code, r²SCAN+rVV10+SOC single point with band energies, 2 runs (10 atoms, 16 k-points): 75 s (bands at 9 k-points) and 4.4 min (with a search for the band edges over many further k-points) on 16 vCPUs.", "Together these used 2.3 vCPU-hours."]}}